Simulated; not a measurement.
{"title": "Ordered monolayers of R–COOH (R = ethyl) on bare Ta(110)", "method": "Plane-wave PAW DFT in VASP 6.6.1, at 0 K with no vibrations. rev-vdW-DF2 relaxed the structures, and r²SCAN+rVV10, optB88-vdW and BEEF-vdW are single points on those. The three vdW-DFs use VASP's recommended PAW datasets at 500 eV, and r²SCAN+rVV10 harder ones at 600 eV. The single points have real-space projectors, a dipole correction and on a metal a finer mesh of k-points than the relaxations. Smearing is Gaussian, of 0.15 eV on a metal and otherwise 0.03, and energies are extrapolated to none. At each density, rigid molecules with extended chains were packed from random starts, the learned potential PET-MAD-S with D3 relaxed and varied the best of those, and DFT relaxed the lowest few. The free molecule is the lowest of up to four conformers, with its chain extended. A second search on the potential began from the lowest arrangements of the heads and their protons that it had found with ethyl tails.", "known_errors": "This kind of calculation missed our marks against measured monolayers, each of which was compared at its measured density, or else at the one with the lowest energy per molecule. For 33 layers the change of work function was off by 0.5 to 0.6 eV (69 to 87%, by the functional), mostly too negative, which is about as poor as guessing one value. Only 8 of those were measured from a clean face, and there rev-vdW-DF2 was off by 0.4 eV (56%). The tilts of 22 were off by 23° (109%), mostly too large. The thicknesses of 13 were off by 18%, and the densities of 18 by 19%, both mostly too small. The energies are unchecked. A second, harder search of 55 random layers found a packing over 0.1 eV lower for 3 of them, by up to 0.3 eV (16%). It moved their changes of work function, which depend strongly on the packing, by about 0.14 eV (12%) on average, and by up to 1.6 eV. Finer k-points moved 16 layers' energies by at most 0.02 eV (0.3% on average). The layer is a perfect crystal with at most three molecules in its cell, on a flat face. So small a cell can space the heads unevenly, which overstates a layer's crowding. A real layer has disordered chains, domains and pinholes, and may rebuild the face, as thiolates do on Cu, Ag and Au by binding adatoms. The search started from the stated form of the head, with acidic protons free to move, so another form may be lower. No barrier to forming the layer, or to its falling apart, was calculated. The energies leave out the entropy that a gas loses on binding, and any solvent, so they don't by themselves say which density forms. ", "face": {"name": "bare Ta(110)", "made": "The slab was cut from the bulk crystal, with 4 atomic layers. The lowest 2 are held at the bulk's places. It keeps the lattice constants of r²SCAN+rVV10, and was relaxed again in each layer's own cell."}, "molecule": {"formula": "C₃H₆O₂", "smiles": "OC(=O)CC", "R": "ethyl"}, "equation": "R–COOH → RCOO* + ½ H₂", "notation": "* marks what is on the face, and a negative energy is downhill from the clean face and the gas. A tilt is from the face's normal, and the thickness runs from the clean face's highest atom to each molecule's highest, both other than H, and is averaged over the cell's molecules. The change of work function is that of the vacuum level over the face, against that under the slab.", "layers": [{"molecules_per_nm²": 5.21, "area_per_molecule_Å²": 19.2, "molecules_in_the_cell": 2, "k_points": "5×9", "energy_of_the_equation_per_molecule_eV": {"rev-vdW-DF2": -3.29, "r²SCAN+rVV10": -3.64, "optB88-vdW": -3.36, "BEEF-vdW": -2.73}, "energy_per_area_in_rev-vdW-DF2_eV_per_nm²": -17.2, "change_of_work_function_eV": {"rev-vdW-DF2": -1.3, "r²SCAN+rVV10": -1.44, "optB88-vdW": -1.21, "BEEF-vdW": -1.17}, "work_function_of_the_clean_slab_eV": {"rev-vdW-DF2": 5.02, "r²SCAN+rVV10": 5.0, "optB88-vdW": 4.99, "BEEF-vdW": 5.0}, "thickness_Å": 4.4, "each_molecule's_bonds_to_the_face_Å": ["O–Ta 2.11, O–Ta 2.15, O–Ta 2.21, O–Ta 2.26, C–Ta 2.31, C–Ta 2.48, C–Ta 2.98", "O–Ta 2.12, O–Ta 2.19, O–Ta 2.19, O–Ta 2.20, O–Ta 2.24, C–Ta 2.36, C–Ta 2.41, C–Ta 2.68, O–Ta 2.87"], "packings_relaxed_with_the_potential": 236, "DFT's_other_packings_above_it_eV_per_molecule": [0.07, 0.21, 0.29, 0.36], "notes_on_the_results": {"doubts": ["A carboxylate has bent over, and binds through its carbon too, with two single C–O bonds. Its dipole is unlike the upright form's."]}}, {"molecules_per_nm²": 4.35, "area_per_molecule_Å²": 23.0, "molecules_in_the_cell": 1, "k_points": "8×10", "energy_of_the_equation_per_molecule_eV": {"rev-vdW-DF2": -3.41, "r²SCAN+rVV10": -3.82, "optB88-vdW": -3.47, "BEEF-vdW": -2.84}, "energy_per_area_in_rev-vdW-DF2_eV_per_nm²": -14.8, "change_of_work_function_eV": {"rev-vdW-DF2": -1.62, "r²SCAN+rVV10": -1.81, "optB88-vdW": -1.55, "BEEF-vdW": -1.51}, "work_function_of_the_clean_slab_eV": {"rev-vdW-DF2": 5.01, "r²SCAN+rVV10": 5.01, "optB88-vdW": 4.99, "BEEF-vdW": 5.01}, "thickness_Å": 3.7, "each_molecule's_bonds_to_the_face_Å": ["O–Ta 2.13, O–Ta 2.16, O–Ta 2.20, O–Ta 2.22, O–Ta 2.33, C–Ta 2.38, C–Ta 2.41, C–Ta 2.73, O–Ta 2.86"], "packings_relaxed_with_the_potential": 211, "DFT's_other_packings_above_it_eV_per_molecule": [0.01], "notes_on_the_results": {"doubts": ["A carboxylate has bent over, and binds through its carbon too, with two single C–O bonds. Its dipole is unlike the upright form's."]}}, {"molecules_per_nm²": 3.72, "area_per_molecule_Å²": 26.8, "molecules_in_the_cell": 2, "k_points": "4×8", "energy_of_the_equation_per_molecule_eV": {"rev-vdW-DF2": -3.58, "r²SCAN+rVV10": -3.97, "optB88-vdW": -3.65, "BEEF-vdW": -3.03}, "energy_per_area_in_rev-vdW-DF2_eV_per_nm²": -13.3, "change_of_work_function_eV": {"rev-vdW-DF2": -1.37, "r²SCAN+rVV10": -1.55, "optB88-vdW": -1.32, "BEEF-vdW": -1.27}, "work_function_of_the_clean_slab_eV": {"rev-vdW-DF2": 5.0, "r²SCAN+rVV10": 5.01, "optB88-vdW": 4.99, "BEEF-vdW": 5.01}, "thickness_Å": 3.6, "each_molecule's_bonds_to_the_face_Å": ["O–Ta 2.10, O–Ta 2.18, O–Ta 2.21, O–Ta 2.24, O–Ta 2.27, C–Ta 2.33, C–Ta 2.44, C–Ta 2.73", "O–Ta 2.10, O–Ta 2.13, O–Ta 2.14, O–Ta 2.18, C–Ta 2.35, C–Ta 2.50, C–Ta 2.95"], "packings_relaxed_with_the_potential": 238, "DFT's_other_packings_above_it_eV_per_molecule": [0.16], "notes_on_the_results": {"doubts": ["A carboxylate has bent over, and binds through its carbon too, with two single C–O bonds. Its dipole is unlike the upright form's."]}}], "between_the_densities": {"molecules_per_nm²_with_the_lowest_energy_per_molecule": {"rev-vdW-DF2": 3.72, "r²SCAN+rVV10": 3.72, "optB88-vdW": 3.72, "BEEF-vdW": 3.72}, "one_density_is_within_0.05_eV_of_the_lowest_in_every_method": true, "energy_of_each_added_molecule_eV": {"from 3.72 to 4.35 per nm²": {"rev-vdW-DF2": -2.4, "r²SCAN+rVV10": -2.9, "optB88-vdW": -2.4, "BEEF-vdW": -1.7}, "from 4.35 to 5.21 per nm²": {"rev-vdW-DF2": -2.7, "r²SCAN+rVV10": -2.8, "optB88-vdW": -2.8, "BEEF-vdW": -2.1}}, "note": "An added molecule's energy is a small difference between two layers, which magnifies their errors several times."}, "structure_of_one_layer": {"molecules_per_nm²": 4.35, "cell_Å": [[4.754, 2.689, 0.0], [-3.803, 2.689, 0.0], [0.0, 0.0, 30.0]], "atoms_Å": ["Ta 0.95 1.34 1.00 held", "Ta 1.90 2.69 3.33 held", "Ta -1.89 1.32 5.61", "Ta -0.98 2.62 7.89", "Ta 0.00 4.03 1.00 held", "Ta 0.00 0.00 3.33 held", "Ta 0.96 1.33 5.67", "Ta 1.94 2.71 7.96", "Ta -1.90 1.34 1.00 held", "Ta -0.95 2.69 3.33 held", "Ta 0.01 4.03 5.66", "Ta -0.07 -0.06 8.01", "O 1.10 -4.18 9.46", "C 2.33 -3.52 9.77", "O 3.37 -4.46 9.37", "C 2.39 -3.13 11.22", "C 3.60 -2.29 11.60", "H 2.35 -4.06 11.83", "H 1.46 -2.57 11.42", "H 3.57 -2.02 12.67", "H 4.55 -2.83 11.42", "H 3.64 -1.36 11.01"]}, "run_times": ["rev-vdW-DF2 relaxation of a molecule in VASP, with the learned potential PET-MAD-S choosing the steps, 2 runs (11 atoms): 170 to 171 s each on 32 vCPUs (AMD EPYC, Intel Xeon).", "single points of a molecule in VASP, in rev-vdW-DF2, optB88-vdW, BEEF-vdW (11 atoms): 216 s on 32 vCPUs (AMD EPYC).", "single points of a molecule in VASP, in r²SCAN+rVV10 (11 atoms): 245 s on 32 vCPUs (AMD EPYC).", "rev-vdW-DF2 relaxation of a molecule in VASP, with the learned potential PET-MAD-S choosing the steps (2 atoms): 160 s on 8 vCPUs (AMD EPYC).", "single points of a molecule in VASP, in rev-vdW-DF2, optB88-vdW, BEEF-vdW (2 atoms): 206 s on 8 vCPUs (AMD EPYC).", "single points of a molecule in VASP, in r²SCAN+rVV10 (2 atoms): 183 s on 8 vCPUs (AMD EPYC).", "search over packings with the learned potential PET-MAD-S and D3, 10 runs (40 to 48 atoms): 193 to 370 s each on 32 vCPUs (AMD EPYC, Intel Xeon).", "rev-vdW-DF2 relaxation in VASP, with the learned potential PET-MAD-S choosing the steps, 20 runs (12 to 48 atoms): 497 to 4,377 s each on 16 vCPUs (AMD EPYC, Intel Xeon).", "single points in VASP, in rev-vdW-DF2, optB88-vdW, BEEF-vdW, 6 runs (12 to 48 atoms): 1,003 to 2,716 s each on 16 vCPUs (AMD EPYC, Intel Xeon).", "single points in VASP, in r²SCAN+rVV10, 6 runs (12 to 48 atoms): 1,004 to 3,445 s each on 32 vCPUs (AMD EPYC, Intel Xeon).", "single points in VASP, in rev-vdW-DF2, with spin, 3 runs (22 to 48 atoms): 482 to 1,221 s each on 16 vCPUs (AMD EPYC).", "search over packings with the learned potential PET-MAD-S and D3, 5 runs (22 atoms): 88 to 231 s each on 16 vCPUs (AMD EPYC, Intel Xeon)."]}